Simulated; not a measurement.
{"series": "Adsorption of SF6 on fluorinated crystalline oxides", "what_changes": "the oxide", "about": "These values are gathered from the members' own records, and the series may have further members that aren't given here. A pair of members is compared in the methods that have both. The methods disagree on it if two put it in opposite orders, each by more than any stated margin, and it's otherwise too close to tell if one is within that margin. Signs are counted likewise. A percentage is null where the mean size is within the margin. Agreement between methods doesn't show that they're right.", "quantities": [{"quantity": "adsorption energy, in eV", "methods_and_checks": ["Plane-wave PAW DFT, with one adsorbate in a periodic slab's cell. A learned potential proposed the poses, r²SCAN+rVV10 relaxed the best, and the other functionals took its lowest structure, which they relaxed again on metals and left as it was elsewhere, so another form may be lower in them. Each value is for the lowest structure found in which the adsorbate stays whole, counted from the clean slab and the free adsorbate, and is negative for binding. A member that reacted in every start, or in effect in its lowest structure, is missing. Reactions weren't searched for and no barrier was calculated, so a member with no remark on a lower product may be only metastable too. Members can also differ in their cell, as each one's coverage shows, and unlike surfaces in their slab's thickness and in how fully they're ended."], "members": [{"member": "fluorinated α-Al₂O₃(0001), with 15.3 bridging F per nm²", "note": "0.7 per nm²; no bond to the surface; its class is unchecked against measurements", "r²SCAN+rVV10": -0.24, "rev-vdW-DF2": -0.16, "RPBE-D3": -0.17, "HSE06-D3": -0.22, "ωB97M-V": -0.23}, {"member": "α-cristobalite SiO₂(101) with 4.9 F per nm²", "note": "0.6 per nm²; no bond to the surface; its class is unchecked against measurements", "r²SCAN+rVV10": -0.28, "rev-vdW-DF2": -0.19, "RPBE-D3": -0.18, "HSE06-D3": -0.23, "ωB97M-V": -0.26}, {"member": "fluorinated anatase TiO₂(101), with 5.2 terminal F and 5.2 bridging F per nm²", "note": "0.9 per nm²; no bond to the surface; its class is unchecked against measurements", "r²SCAN+rVV10": -0.26, "rev-vdW-DF2": -0.16, "RPBE-D3": -0.17, "HSE06-D3": -0.24, "ωB97M-V": -0.24}, {"member": "fluorinated wurtzite ZnO(10-10), with 11.9 F per nm²", "note": "0.7 per nm²; no bond to the surface; counted from a metastable form of the clean slab; its class is unchecked against measurements", "r²SCAN+rVV10": -0.37, "rev-vdW-DF2": -0.2, "RPBE-D3": -0.17, "HSE06-D3": -0.26, "ωB97M-V": -0.32}, {"member": "fluorinated β-Ga₂O₃(010), with 2.9 terminal F and 8.7 bridging F per nm²", "note": "0.7 per nm²; F partly bonded to the surface's Ga at 2.48 Å; counted from a metastable form of the clean slab; its class is unchecked against measurements", "r²SCAN+rVV10": -0.47, "rev-vdW-DF2": -0.27, "RPBE-D3": -0.18, "HSE06-D3": -0.32, "ωB97M-V": -0.43}, {"member": "fluorinated bixbyite Y₂O₃(111), with 3.1 bridging F per nm²", "note": "0.5 per nm²; F bonded to the surface's Y at 2.76 Å; its class is unchecked against measurements", "r²SCAN+rVV10": -0.5, "rev-vdW-DF2": -0.37, "RPBE-D3": -0.3, "HSE06-D3": -0.49, "ωB97M-V": -0.48}, {"member": "fluorinated monoclinic ZrO₂(-111), with 18.0 F per nm²", "note": "0.8 per nm²; F partly bonded to the surface's Zr at 3.00 Å; counted from a metastable form of the clean slab; its class is unchecked against measurements", "r²SCAN+rVV10": -0.36, "rev-vdW-DF2": -0.2, "RPBE-D3": -0.13, "HSE06-D3": -0.29, "ωB97M-V": -0.34}, {"member": "fluorinated bixbyite In₂O₃(111), with 3.4 bridging F per nm²", "note": "0.6 per nm²; no bond to the surface; its class is unchecked against measurements", "r²SCAN+rVV10": -0.47, "rev-vdW-DF2": -0.29, "RPBE-D3": -0.27, "HSE06-D3": -0.4, "ωB97M-V": -0.44}, {"member": "fluorinated rutile SnO₂(110), with 4.7 terminal F and 4.7 bridging F per nm²", "note": "0.8 per nm²; no bond to the surface; its class is unchecked against measurements", "r²SCAN+rVV10": -0.31, "rev-vdW-DF2": -0.19, "RPBE-D3": -0.17, "HSE06-D3": -0.25, "ωB97M-V": -0.3}, {"member": "fluorinated monoclinic HfO₂(-111), with 18.3 F per nm²", "note": "0.8 per nm²; no bond to the surface; counted from a metastable form of the clean slab; its class is unchecked against measurements", "r²SCAN+rVV10": -0.36, "rev-vdW-DF2": -0.2, "RPBE-D3": -0.14, "HSE06-D3": -0.29, "ωB97M-V": -0.34}], "agreement": {"margin": 0.05, "all methods": {"on_each_member's_sign": {"agree": 10, "disagree": 0}, "on_each_pair's_order": {"agree": 14, "disagree": 0, "too_close_to_tell": 31}}, "rev-vdW-DF2 against r²SCAN+rVV10": {"on_each_member's_sign": {"agree": 10, "disagree": 0}, "on_each_pair's_order": {"agree": 21, "disagree": 0, "too_close_to_tell": 24}, "mean_difference": 0.139, "mean_absolute_difference_as_percent_of_the_mean_size": 38.4, "mean_absolute_difference_in_changes_between_members_as_percent_of_their_mean_size": 44.7}, "RPBE-D3 against r²SCAN+rVV10": {"on_each_member's_sign": {"agree": 10, "disagree": 0}, "on_each_pair's_order": {"agree": 14, "disagree": 0, "too_close_to_tell": 31}, "mean_difference": 0.174, "mean_absolute_difference_as_percent_of_the_mean_size": 48.1, "mean_absolute_difference_in_changes_between_members_as_percent_of_their_mean_size": 75.7}, "HSE06-D3 against r²SCAN+rVV10": {"on_each_member's_sign": {"agree": 10, "disagree": 0}, "on_each_pair's_order": {"agree": 23, "disagree": 0, "too_close_to_tell": 22}, "mean_difference": 0.063, "mean_absolute_difference_as_percent_of_the_mean_size": 17.4, "mean_absolute_difference_in_changes_between_members_as_percent_of_their_mean_size": 44.7}, "ωB97M-V against r²SCAN+rVV10": {"on_each_member's_sign": {"agree": 10, "disagree": 0}, "on_each_pair's_order": {"agree": 31, "disagree": 0, "too_close_to_tell": 14}, "mean_difference": 0.024, "mean_absolute_difference_as_percent_of_the_mean_size": 6.6, "mean_absolute_difference_in_changes_between_members_as_percent_of_their_mean_size": 12.6}}}]}